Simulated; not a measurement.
{"material": "F-43m ZnTe(110) on F-43m GaP(110)", "family": "junctions of semiconductors and insulators", "design": {"substrate": "GaP", "film": "ZnTe", "fit": 1}, "method": "One abrupt interface between two stoichiometric slabs in vacuum, at 0 K, with the film strained to the substrate. Indices are on the axes of each space group's standard setting. Each crystal was relaxed beforehand in r²SCAN+rVV10 in VASP. The learned potential PET-MAD ranked its faces and endings, and with D3 chose the arrangement, and but for magnetic metals and some other magnets set the film's thinning and inner displacements and each slab's far face, which DFT holds as they are. r²SCAN+rVV10 in our DFT code (PAW, 480 eV, dipole correction) relaxed up to 6 Å on each side of the interface, and the same atoms of each slab alone, for up to three pairs of endings. The values are those of the pair with the highest work of separation less the cost of its two cuts, which is the potential's less what the bare slabs gain in DFT. Band edges are those of the unstrained bulk crystals in HSE06, plus any spin–orbit shift from r²SCAN in VASP, lined up by the atoms' potentials in each slab's middle, and followed to the interface along any field there.", "check_against_measurements": {"summary": "The valence offsets were compared with published measurements on 103 pairs, whatever face was measured, and the conduction offsets on 40, many of them derived from measured gaps. They were 0.91 and 0.93 eV off (root mean square). Half of the valence offsets were within 0.38 eV, but 19 missed by over 1 eV, and the worst by 3.9 eV. Sorted afterwards, those with a face that is said to be made neutral by a partly filled plane, or with a warning of a field, did no better than predicting no change, and those with a gap of over 6 eV were about 1.2 eV off. The work and the dipole are unchecked. About a fifth of the library was added after this comparison: most of its magnets, ordered alloys and semimetals, every crystal of over 24 atoms, and those with Pr, Nd or a noble gas.", "properties": {"valence offset": {"bar": "missed, with a mean error in a change of 0.92 eV, against a bar of 0.35 and 1.76 for predicting no change", "least_change_taken_as_resolved": "0.95 eV"}, "conduction offset": {"bar": "missed, with a mean error in a change of 0.70 eV, against a bar of 0.35 and 1.42 for predicting no change", "least_change_taken_as_resolved": "0.95 eV"}}}, "known_limit": "Our DFT code often warns that a k-mesh, which is shifted off Γ, lacks the crystal's symmetry. For 107 bulk crystals with that warning, the HSE06 gaps were within 0.1 eV of VASP's. Its effect on the slabs is untested.", "warnings": ["Nothing tests how far the two crystals would react in time, or whether this interface could be grown. Other faces, endings or oxygen contents can give very different values."], "substrate": {"formula": "GaP", "space_group": "F-43m", "lattice_lengths_A": [5.434, 5.434, 5.434], "face": "(110)", "cells_in_the_ending": 1, "outer_planes_before_relaxing": "GaP, GaP at 1.9 Å", "on_the_relaxed_bare_face": "each element's outermost atom lies at a depth of 0.0 Å for P and 0.6 Å for Ga", "hse06_gap_eV": 2.21, "r2scan_rvv10_gap_without_spin_orbit_coupling_eV": 1.79, "spin_orbit_coupling_included": true, "bare_ionisation_energy_eV": 5.75, "bare_electron_affinity_eV": 3.54}, "film": {"formula": "ZnTe", "space_group": "F-43m", "lattice_lengths_A": [6.085, 6.085, 6.085], "face": "(110)", "cells_in_the_ending": 1, "outer_planes_before_relaxing": "ZnTe, ZnTe at 2.2 Å", "on_the_relaxed_bare_face": "each element's outermost atom lies at a depth of 0.0 Å for Te and 0.7 Å for Zn", "note": "The lattice lengths are the unstrained crystal's, and the bare levels the strained film's.", "hse06_gap_eV": 2.03, "r2scan_rvv10_gap_without_spin_orbit_coupling_eV": 1.83, "spin_orbit_coupling_included": true, "bare_ionisation_energy_eV": 5.38, "bare_electron_affinity_eV": 3.35}, "fit": "3 cells of ZnTe(110) on 4 of GaP(110), with [1-1-2] along [1-10], in 83.5 Å² and 134 atoms; the film is strained by +3.1% and +3.1% in the plane and −1.8% along its normal", "values": {"valence_offset_eV": 0.22, "conduction_offset_eV": 0.04, "work_of_separation_J_per_m2": 0.5, "shortest_distance_across_A": 2.34, "interface_dipole_eV": -0.15, "alignment": "between types I and II, as the two conduction edges are nearly level"}, "standard_errors": {}, "definitions": {"valence_offset_eV": "The film's valence edge less the substrate's.", "conduction_offset_eV": "The film's conduction edge less the substrate's.", "work_of_separation_J_per_m2": "The energy to part the interface into two relaxed slabs, with the film still strained.", "shortest_distance_across_A": "The shortest distance between an atom of the substrate and one of the film.", "interface_dipole_eV": "How far joining raises the film's levels against the substrate's, from where a common vacuum level puts them."}, "search": ["the learned potential PET-MAD, with D3's dispersion, relaxed 32 placings, and has a work of separation of 0.48 J/m² for this one", "GaP ends, before relaxing and in one cell of its face, in GaP, GaP at 1.9 Å", "ZnTe ends, before relaxing and in one cell of its face, in ZnTe, ZnTe at 2.2 Å"], "other_endings": [], "bonding": "shortest distance across 2.34 Å (Zn–P, the film's atom first); contacts within 1.17 times their covalent radii and 0.7 Å of both atoms' shortest: Zn–P 3.6 per nm² at 2.34–2.65 Å, Zn–Ga 1.2 per nm² at 2.42 Å, Te–P 1.2 per nm² at 2.49 Å, Te–Ga 2.4 per nm² at 2.66–2.68 Å", "structure": {"cell_A": [[7.685, 0.0, 0.0], [0.0, 10.869, 0.0], [0.0, 0.0, 50.4]], "symbols": "Ga P Ga P Ga P Ga P Ga P Ga P Ga P Ga P Ga P Ga P Ga P Ga P Ga P Ga P Ga P Ga P Ga P Ga P Ga P Ga P Ga P Ga P Ga P Ga P Ga P Ga P Ga P Ga P Ga P Ga P Ga P Ga P Ga P Ga P Ga P Ga P Ga P Ga P Ga P Ga P Zn Te Zn Te Zn Te Zn Te Zn Te Zn Te Zn Te Zn Te Zn Te Zn Te Zn Te Zn Te Zn Te Zn Te Zn Te Zn Te Zn Te Zn Te Zn Te Zn Te Zn Te Zn Te Zn Te Zn Te Zn Te Zn Te Zn Te", "substrate_atoms": 80, "positions_from_the_learned_potential_A": [[1.92, 2.34, 7.52], [7.68, 1.2, 6.92], [7.68, 0.0, 8.97], [1.92, 4.08, 9.05], [1.92, 2.7, 10.98], [7.68, 1.34, 10.95], [0.0, 0.0, 12.88], [1.92, 4.08, 12.88], [1.92, 2.72, 14.8], [0.0, 1.36, 14.8], [0.0, 0.0, 16.72], [1.92, 4.08, 16.72], [1.92, 2.72, 18.65], [0.0, 1.36, 18.65], [7.67, 0.02, 20.59], [1.93, 4.05, 20.59], [1.84, 2.79, 22.59], [7.67, 1.35, 22.56], [0.08, 10.67, 24.32], [1.69, 4.15, 24.52], [1.92, 7.77, 7.52], [7.68, 6.64, 6.92], [7.68, 5.44, 8.97], [1.92, 9.51, 9.05], [1.92, 8.14, 10.98], [7.68, 6.77, 10.95], [0.0, 5.43, 12.88], [1.92, 9.51, 12.88], [1.92, 8.15, 14.8], [0.0, 6.79, 14.8], [0.0, 5.43, 16.72], [1.92, 9.51, 16.72], [1.92, 8.15, 18.65], [0.0, 6.79, 18.65], [0.01, 5.4, 20.53], [1.92, 9.54, 20.53], [1.98, 8.04, 22.34], [0.02, 6.81, 22.36], [7.58, 5.75, 24.43], [2.02, 9.37, 24.24], [5.76, 2.34, 7.52], [3.84, 1.2, 6.92], [3.84, 0.0, 8.97], [5.76, 4.08, 9.05], [5.77, 2.7, 10.98], [3.84, 1.34, 10.95], [3.84, 0.0, 12.88], [5.76, 4.08, 12.88], [5.76, 2.72, 14.8], [3.84, 1.36, 14.8], [3.84, 0.0, 16.72], [5.76, 4.08, 16.72], [5.76, 2.72, 18.65], [3.84, 1.36, 18.65], [3.83, 0.03, 20.55], [5.78, 4.04, 20.59], [5.76, 2.7, 22.55], [3.81, 1.43, 22.49], [4.0, 10.5, 23.91], [5.68, 4.24, 24.35], [5.76, 7.77, 7.52], [3.84, 6.64, 6.92], [3.84, 5.44, 8.97], [5.76, 9.51, 9.05], [5.77, 8.14, 10.98], [3.84, 6.77, 10.95], [3.84, 5.43, 12.88], [5.76, 9.51, 12.88], [5.76, 8.15, 14.8], [3.84, 6.79, 14.8], [3.84, 5.43, 16.72], [5.76, 9.51, 16.72], [5.76, 8.15, 18.65], [3.84, 6.79, 18.65], [3.87, 5.4, 20.55], [5.74, 9.53, 20.57], [5.8, 8.15, 22.48], [3.89, 6.74, 22.47], [3.64, 5.44, 24.44], [5.87, 9.32, 24.55], [3.08, 9.69, 42.78], [0.83, 10.81, 43.48], [7.3, 9.96, 41.3], [4.78, 0.03, 41.23], [0.89, 2.72, 39.11], [0.93, 0.02, 39.14], [7.3, 9.97, 37.03], [4.78, 0.03, 37.02], [3.46, 9.97, 34.91], [0.94, 0.03, 34.91], [7.3, 9.97, 32.8], [4.78, 0.03, 32.8], [3.46, 9.99, 30.68], [0.92, 0.06, 30.74], [7.13, 10.07, 28.71], [4.58, 10.73, 28.4], [2.8, 9.35, 26.49], [0.86, 0.4, 26.79], [5.64, 6.07, 42.78], [3.39, 7.19, 43.48], [2.18, 6.34, 41.3], [7.34, 7.28, 41.23], [3.45, 9.96, 39.11], [3.49, 7.27, 39.14], [2.18, 6.35, 37.03], [7.34, 7.28, 37.02], [6.02, 6.35, 34.91], [3.5, 7.28, 34.91], [2.18, 6.35, 32.8], [7.34, 7.28, 32.8], [6.07, 6.35, 30.65], [3.57, 7.31, 30.76], [2.28, 6.32, 28.72], [7.51, 7.43, 28.64], [6.6, 7.12, 26.17], [3.86, 6.93, 26.67], [0.51, 2.44, 42.78], [5.95, 3.57, 43.48], [4.74, 2.72, 41.3], [2.22, 3.65, 41.23], [6.02, 6.34, 39.11], [6.05, 3.65, 39.14], [4.74, 2.72, 37.03], [2.22, 3.65, 37.02], [0.9, 2.72, 34.91], [6.06, 3.65, 34.91], [4.74, 2.72, 32.8], [2.22, 3.65, 32.8], [0.85, 2.71, 30.76], [6.03, 3.63, 30.62], [4.61, 2.51, 28.59], [2.24, 3.68, 28.73], [1.07, 3.06, 26.49], [6.16, 3.66, 26.74]], "relaxed_positions_A": [[1.92, 2.34, 7.52], [7.68, 1.2, 6.92], [7.68, 0.0, 8.97], [1.92, 4.08, 9.05], [1.92, 2.7, 10.98], [7.68, 1.34, 10.95], [0.0, 0.0, 12.88], [1.92, 4.08, 12.88], [1.92, 2.72, 14.8], [0.0, 1.36, 14.8], [0.0, 0.0, 16.72], [1.92, 4.08, 16.72], [1.92, 2.72, 18.65], [0.0, 1.36, 18.65], [7.67, 0.02, 20.59], [1.93, 4.05, 20.59], [1.85, 2.79, 22.6], [7.67, 1.36, 22.56], [0.1, 10.68, 24.32], [1.7, 4.16, 24.53], [1.92, 7.77, 7.52], [7.68, 6.64, 6.92], [7.68, 5.44, 8.97], [1.92, 9.51, 9.05], [1.92, 8.14, 10.98], [7.68, 6.77, 10.95], [0.0, 5.43, 12.88], [1.92, 9.51, 12.88], [1.92, 8.15, 14.8], [0.0, 6.79, 14.8], [0.0, 5.43, 16.72], [1.92, 9.51, 16.72], [1.92, 8.15, 18.65], [0.0, 6.79, 18.65], [0.01, 5.4, 20.53], [1.92, 9.53, 20.54], [1.99, 8.05, 22.35], [0.02, 6.8, 22.38], [7.57, 5.75, 24.48], [2.03, 9.36, 24.26], [5.76, 2.34, 7.52], [3.84, 1.2, 6.92], [3.84, 0.0, 8.97], [5.76, 4.08, 9.05], [5.77, 2.7, 10.98], [3.84, 1.34, 10.95], [3.84, 0.0, 12.88], [5.76, 4.08, 12.88], [5.76, 2.72, 14.8], [3.84, 1.36, 14.8], [3.84, 0.0, 16.72], [5.76, 4.08, 16.72], [5.76, 2.72, 18.65], [3.84, 1.36, 18.65], [3.83, 0.03, 20.56], [5.78, 4.04, 20.59], [5.77, 2.72, 22.56], [3.82, 1.42, 22.52], [4.0, 10.49, 23.93], [5.69, 4.24, 24.38], [5.76, 7.77, 7.52], [3.84, 6.64, 6.92], [3.84, 5.44, 8.97], [5.76, 9.51, 9.05], [5.77, 8.14, 10.98], [3.84, 6.77, 10.95], [3.84, 5.43, 12.88], [5.76, 9.51, 12.88], [5.76, 8.15, 14.8], [3.84, 6.79, 14.8], [3.84, 5.43, 16.72], [5.76, 9.51, 16.72], [5.76, 8.15, 18.65], [3.84, 6.79, 18.65], [3.87, 5.39, 20.56], [5.74, 9.53, 20.58], [5.8, 8.14, 22.49], [3.89, 6.73, 22.48], [3.65, 5.45, 24.46], [5.9, 9.32, 24.56], [3.07, 9.69, 42.79], [0.82, 10.81, 43.48], [7.3, 9.96, 41.3], [4.77, 0.03, 41.23], [0.88, 2.72, 39.12], [0.92, 0.02, 39.15], [7.3, 9.97, 37.03], [4.77, 0.03, 37.03], [3.45, 9.97, 34.91], [0.93, 0.03, 34.91], [7.3, 9.97, 32.8], [4.77, 0.03, 32.8], [3.45, 9.99, 30.68], [0.91, 0.06, 30.75], [7.13, 10.08, 28.73], [4.58, 10.72, 28.41], [2.79, 9.34, 26.52], [0.86, 0.39, 26.81], [5.63, 6.06, 42.79], [3.38, 7.19, 43.48], [2.17, 6.34, 41.3], [7.34, 7.28, 41.23], [3.45, 9.96, 39.12], [3.48, 7.27, 39.15], [2.17, 6.35, 37.03], [7.33, 7.28, 37.03], [6.02, 6.35, 34.91], [3.49, 7.28, 34.91], [2.17, 6.35, 32.8], [7.33, 7.28, 32.8], [6.07, 6.35, 30.62], [3.56, 7.31, 30.76], [2.27, 6.33, 28.71], [7.5, 7.43, 28.61], [6.6, 7.27, 26.1], [3.87, 6.93, 26.69], [0.51, 2.44, 42.79], [5.94, 3.57, 43.48], [4.73, 2.72, 41.3], [2.21, 3.65, 41.23], [6.01, 6.34, 39.12], [6.04, 3.64, 39.15], [4.73, 2.72, 37.03], [2.21, 3.65, 37.03], [0.89, 2.72, 34.91], [6.05, 3.65, 34.91], [4.73, 2.72, 32.8], [2.21, 3.65, 32.8], [0.83, 2.71, 30.75], [6.02, 3.63, 30.62], [4.59, 2.49, 28.6], [2.23, 3.69, 28.74], [1.08, 3.05, 26.49], [6.16, 3.62, 26.75]], "largest_force_eV_per_A": 0.046}, "run_times": ["structure search with the learned potential PET-MAD and D3 (134 atoms): 278 s on 16 vCPUs (AMD EPYC).", "r²SCAN+rVV10 potentials and edges of a bulk crystal in our DFT code, 2 runs (2 atoms): 3 to 4 s each on 16 vCPUs (AMD EPYC).", "HSE06 band edges of a bulk crystal in our DFT code, 2 runs (2 atoms): 8 to 26 s each on 16 vCPUs (Intel Xeon).", "r²SCAN+rVV10 relaxation of a slab in our DFT code, 3 runs (54 to 134 atoms): 34 to 151 s each on 16 vCPUs (AMD EPYC, Intel Xeon).", "r²SCAN+rVV10 single point of a slab in our DFT code, 3 runs (54 to 134 atoms): 33 to 119 s each on 16 vCPUs (AMD EPYC, Intel Xeon)."]}